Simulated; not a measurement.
{"material": "Fm-3m MgO(100) on Pnma Ba₅P₄(010)", "family": "junctions of semiconductors and insulators", "design": {"substrate": "Ba5P4", "film": "MgO", "fit": 1}, "method": "Our DFT code. r²SCAN+rVV10 with PAW at 480 eV and a dipole correction, on two stoichiometric slabs that meet at one interface, in vacuum. A metal's slab is about 12 Å thick, and another's about 18 to 22 Å, or less in the densest crystals. The learned potential PET-MAD, with D3, thins the strained film, relaxes each slab's far face, and searches the placings of a few stored endings. It moves a magnetic metal, and some other magnets, only as a whole, and those thin as a usual metal does. For up to three pairs of endings, DFT then relaxes up to 6 Å on each side of the interface, with the rest of the film rigid, and the same atoms of each slab alone. The values are those of the pair with the highest work of separation less the cost of its two cuts, which is the potential's less what the bare slabs gain in DFT. Band edges are the unstrained bulk crystals' in HSE06, plus spin–orbit shifts from r²SCAN in VASP where an element is as heavy as Cu (in a magnet, only with Se, Br, Te or I). They are lined up by the atoms' potentials in each slab's middle, and followed to the interface along any field there. Where a metal's carriers enter r²SCAN's own bands, they are read just behind the relaxed atoms. The crystals were relaxed once beforehand in VASP's r²SCAN+rVV10, and PET-MAD ranked their faces.", "check_against_measurements": {"summary": "The valence offsets were compared with published measurements on 103 pairs, whatever face was measured, and the conduction offsets on 40, many of them derived from measured gaps. They were 0.91 and 0.93 eV off (root mean square). Half of the valence offsets were within 0.38 eV, but 19 missed by over 1 eV, and the worst by 3.9 eV. Sorted afterwards, those with a face that is said to be made neutral by a partly filled plane, or with a warning of a field, did no better than predicting no change, and those with a gap of over 6 eV were about 1.2 eV off. The work and the dipole are unchecked. About a fifth of the library was added after this comparison: most of its magnets, ordered alloys and semimetals, every crystal of over 24 atoms, and those with Pr, Nd or a noble gas.", "properties": {"valence offset": {"bar": "missed, with a mean error in a change of 0.92 eV, against a bar of 0.35 and 1.76 for predicting no change", "least_change_taken_as_resolved": "0.95 eV"}, "conduction offset": {"bar": "missed, with a mean error in a change of 0.70 eV, against a bar of 0.35 and 1.42 for predicting no change", "least_change_taken_as_resolved": "0.95 eV"}}}, "known_limit": "Our DFT code often warns that a k-mesh, which is shifted off Γ, lacks the crystal's symmetry. For 107 bulk crystals with that warning, the HSE06 gaps were within 0.1 eV of VASP's. Its effect on the slabs is untested.", "no_result": "The band edges of bulk Ba₅P₄ couldn't be calculated, so no DFT was run on the interface. The electrons did not reach self-consistency.", "run_times": ["structure search with the learned potential PET-MAD and D3 (198 atoms): 261 s on 16 vCPUs (AMD EPYC).", "r²SCAN+rVV10 potentials and edges of a bulk crystal in our DFT code, 2 runs (2 to 36 atoms): 6 to 35 s each on 16 vCPUs (Intel Xeon).", "HSE06 band edges of a bulk crystal in our DFT code (36 atoms): 22 s on 60 vCPUs (AMD EPYC).", "a step, with no result: 1,760 s on 16 vCPUs (AMD EPYC).", "HSE06 band edges of a bulk crystal in our DFT code (2 atoms): 4 s on 16 vCPUs (AMD EPYC)."]}